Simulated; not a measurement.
{"material": "Pnma ThSe₂(001) on P6₃/mmc SrCuAs(11-20)", "family": "junctions of semiconductors and insulators", "design": {"substrate": "SrCuAs", "film": "ThSe2", "fit": 1}, "method": "One abrupt interface between two stoichiometric slabs in vacuum, at 0 K, with the film strained to the substrate. Indices are on the axes of each space group's standard setting. Each crystal was relaxed beforehand in r²SCAN+rVV10 in VASP. The learned potential PET-MAD ranked its faces and endings, and with D3 chose the arrangement, and but for magnetic metals and some other magnets set the film's thinning and inner displacements and each slab's far face, which DFT holds as they are. r²SCAN+rVV10 in our DFT code (PAW, 480 eV, dipole correction) relaxed up to 6 Å on each side of the interface, and the same atoms of each slab alone, for up to three pairs of endings. The values are those of the pair with the highest work of separation less the cost of its two cuts, which is the potential's less what the bare slabs gain in DFT. Band edges are those of the unstrained bulk crystals in HSE06, plus any spin–orbit shift from r²SCAN in VASP, lined up by the atoms' potentials in each slab's middle, and followed to the interface along any field there.", "check_against_measurements": {"summary": "The valence offsets were compared with published measurements on 103 pairs, whatever face was measured, and the conduction offsets on 40, many of them derived from measured gaps. They were 0.91 and 0.93 eV off (root mean square). Half of the valence offsets were within 0.38 eV, but 19 missed by over 1 eV, and the worst by 3.9 eV. Sorted afterwards, those with a face that is said to be made neutral by a partly filled plane, or with a warning of a field, did no better than predicting no change, and those with a gap of over 6 eV were about 1.2 eV off. The work and the dipole are unchecked. About a fifth of the library was added after this comparison: most of its magnets, ordered alloys and semimetals, every crystal of over 24 atoms, and those with Pr, Nd or a noble gas.", "properties": {"valence offset": {"bar": "missed, with a mean error in a change of 0.92 eV, against a bar of 0.35 and 1.76 for predicting no change", "least_change_taken_as_resolved": "0.95 eV"}, "conduction offset": {"bar": "missed, with a mean error in a change of 0.70 eV, against a bar of 0.35 and 1.42 for predicting no change", "least_change_taken_as_resolved": "0.95 eV"}}}, "warnings": ["Nothing tests how far the two crystals would react in time, or whether this interface could be grown. Other faces, endings or oxygen contents can give very different values."], "caution": "Some of these results are doubtful; see the notes after them.", "substrate": {"formula": "SrCuAs", "space_group": "P6_3/mmc", "lattice_lengths_A": [4.242, 4.242, 8.512], "face": "(11-20)", "cells_in_the_ending": 1, "outer_planes_before_relaxing": "Sr₂Cu₂As₂, Sr₂Cu₂As₂ at 2.1 Å", "on_the_relaxed_bare_face": "each element's outermost atom lies at a depth of 0.0 Å for As, 0.0 Å for Sr and 0.3 Å for Cu", "hse06_gap_eV": 0.52, "r2scan_rvv10_gap_without_spin_orbit_coupling_eV": 0.11, "spin_orbit_coupling_included": true, "bare_ionisation_energy_eV": 3.35, "bare_electron_affinity_eV": 2.83}, "film": {"formula": "ThSe2", "space_group": "Pnma", "lattice_lengths_A": [7.611, 4.432, 9.085], "face": "(001)", "cells_in_the_ending": 1, "outer_planes_before_relaxing": "Se, Th at 0.4 Å, Se at 0.9 Å, Se at 2.1 Å", "on_the_relaxed_bare_face": "each element's outermost atom lies at a depth of 0.0 Å for Se and 1.5 Å for Th", "note": "The lattice lengths are the unstrained crystal's, and the bare levels the strained film's.", "hse06_gap_eV": 1.05, "r2scan_rvv10_gap_without_spin_orbit_coupling_eV": 0.93, "spin_orbit_coupling_included": true, "bare_ionisation_energy_eV": 6.08, "bare_electron_affinity_eV": 5.03}, "fit": "2 cells of ThSe₂(001) on 1 of SrCuAs(11-20), with [100] along [1-100], in 62.5 Å² and 126 atoms; the film is strained by −3.5% and −4.0% in the plane and +3.3% along its normal", "values": {"valence_offset_eV": -1.04, "conduction_offset_eV": -0.52, "work_of_separation_J_per_m2": 1.4, "shortest_distance_across_A": 2.44, "interface_dipole_eV": 1.69, "alignment": "staggered (type II), with the lower conduction edge in ThSe₂ and the higher valence edge in SrCuAs"}, "standard_errors": {"valence_offset_eV": 0.2, "conduction_offset_eV": 0.2, "interface_dipole_eV": 0.2}, "definitions": {"valence_offset_eV": "The film's valence edge less the substrate's.", "conduction_offset_eV": "The film's conduction edge less the substrate's.", "work_of_separation_J_per_m2": "The energy to part the interface into two relaxed slabs, with the film still strained.", "shortest_distance_across_A": "The shortest distance between an atom of the substrate and one of the film.", "interface_dipole_eV": "How far joining raises the film's levels against the substrate's, from where a common vacuum level puts them.", "standard_errors": "Rough allowances for tied endings, a field in a slab, charge in r²SCAN's bands or a semimetal's gap on the k-mesh. They aren't statistical, and leave out the method's own error."}, "search": ["the learned potential PET-MAD, with D3's dispersion, relaxed 32 placings, and has a work of separation of 1.56 J/m² for this one", "SrCuAs ends, before relaxing and in one cell of its face, in Sr₂Cu₂As₂, Sr₂Cu₂As₂ at 2.1 Å", "ThSe₂ ends, before relaxing and in one cell of its face, in Se, Th at 0.4 Å, Se at 0.9 Å, Se at 2.1 Å"], "other_endings": [], "bonding": "shortest distance across 2.44 Å (Se–Cu, the film's atom first); contacts within 1.17 times their covalent radii and 0.7 Å of both atoms' shortest: Se–Cu 3.2 per nm² at 2.44–2.64 Å, Th–As 3.2 per nm² at 2.88–2.98 Å, Se–Sr 8.0 per nm² at 2.99–3.45 Å, Th–Cu 3.2 per nm² at 3.08–3.28 Å", "structure": {"cell_A": [[7.347, 0.0, 0.0], [0.0, 8.512, 0.0], [0.0, 0.0, 60.48]], "symbols": "Sr Sr Cu Cu As As Sr Sr Cu Cu As As Sr Sr Cu Cu As As Sr Sr Cu Cu As As Sr Sr Cu Cu As As Sr Sr Cu Cu As As Sr Sr Cu Cu As As Sr Sr Cu Cu As As Sr Sr Cu Cu As As Sr Sr Cu Cu As As Sr Sr Cu Cu As As Se Th Se Se Th Se Se Th Se Se Th Se Se Th Se Se Th Se Se Th Se Se Th Se Se Th Se Se Th Se Se Th Se Se Th Se Se Th Se Se Th Se Se Th Se Se Th Se Se Th Se Se Th Se Se Th Se Se Th Se", "substrate_atoms": 66, "positions_from_the_learned_potential_A": [[0.0, 8.51, 7.01], [0.0, 4.26, 7.01], [4.59, 2.13, 7.34], [2.76, 6.38, 7.34], [5.05, 6.38, 6.98], [2.3, 2.12, 6.97], [3.67, 8.51, 9.14], [3.67, 4.25, 9.14], [1.27, 2.13, 9.13], [6.08, 6.39, 9.13], [1.18, 6.38, 9.11], [6.16, 2.13, 9.1], [7.35, 8.51, 11.25], [0.0, 4.25, 11.25], [4.89, 2.13, 11.24], [2.45, 6.38, 11.24], [4.91, 6.38, 11.26], [2.44, 2.13, 11.26], [3.67, 0.0, 13.35], [3.67, 4.26, 13.35], [1.22, 2.13, 13.35], [6.12, 6.38, 13.35], [1.22, 6.38, 13.35], [6.12, 2.13, 13.35], [7.35, 0.0, 15.47], [7.35, 4.26, 15.47], [4.9, 2.13, 15.47], [2.45, 6.38, 15.47], [4.9, 6.38, 15.47], [2.45, 2.13, 15.47], [3.67, 0.0, 17.6], [3.67, 4.26, 17.6], [1.22, 2.13, 17.6], [6.12, 6.38, 17.6], [1.22, 6.38, 17.6], [6.12, 2.13, 17.6], [7.35, 0.0, 19.72], [7.35, 4.26, 19.72], [4.9, 2.13, 19.72], [2.45, 6.38, 19.72], [4.9, 6.38, 19.72], [2.45, 2.13, 19.72], [3.67, 0.0, 21.84], [3.67, 4.26, 21.84], [1.22, 2.13, 21.84], [6.12, 6.38, 21.84], [1.22, 6.38, 21.84], [6.12, 2.13, 21.84], [7.35, 8.51, 23.95], [0.0, 4.26, 23.96], [4.89, 2.14, 23.94], [2.44, 6.38, 23.97], [4.89, 6.37, 23.94], [2.46, 2.13, 23.9], [3.7, 8.49, 26.03], [3.65, 4.28, 26.1], [1.22, 2.12, 25.99], [6.09, 6.35, 26.1], [1.18, 6.38, 26.12], [6.16, 2.14, 25.99], [7.28, 8.5, 28.2], [0.01, 4.26, 28.33], [4.86, 2.14, 28.0], [2.52, 6.57, 28.13], [4.87, 6.34, 28.2], [2.49, 2.05, 27.96], [0.72, 5.99, 53.51], [7.26, 3.87, 51.89], [4.31, 3.87, 51.65], [6.74, 5.99, 49.98], [3.94, 5.99, 49.57], [1.81, 3.87, 49.23], [5.46, 3.87, 47.58], [0.21, 6.0, 47.19], [3.09, 5.99, 46.69], [0.94, 3.87, 45.34], [3.83, 3.86, 44.85], [5.91, 5.99, 44.45], [2.23, 5.99, 42.89], [0.15, 3.86, 42.49], [4.61, 3.87, 42.0], [6.76, 5.99, 40.65], [3.88, 6.0, 40.15], [1.8, 3.87, 39.75], [5.47, 3.87, 38.2], [0.21, 6.0, 37.8], [3.09, 5.99, 37.31], [0.94, 3.87, 35.95], [3.83, 3.86, 35.46], [5.91, 6.0, 34.98], [2.28, 6.03, 33.65], [0.1, 3.92, 33.13], [4.66, 3.63, 32.65], [6.81, 6.0, 31.22], [4.0, 6.02, 31.09], [1.89, 4.13, 30.64], [0.72, 1.74, 53.51], [7.26, 8.12, 51.89], [4.31, 8.12, 51.65], [6.74, 1.74, 49.98], [3.94, 1.74, 49.57], [1.81, 8.12, 49.23], [5.46, 8.13, 47.58], [0.21, 1.75, 47.19], [3.09, 1.74, 46.69], [0.94, 8.13, 45.34], [3.83, 8.12, 44.85], [5.91, 1.74, 44.45], [2.23, 1.74, 42.89], [0.15, 8.11, 42.49], [4.61, 8.13, 42.0], [6.76, 1.73, 40.65], [3.88, 1.75, 40.15], [1.8, 8.13, 39.75], [5.47, 8.13, 38.2], [0.21, 1.75, 37.8], [3.09, 1.74, 37.31], [0.94, 8.13, 35.95], [3.83, 8.12, 35.46], [5.92, 1.72, 35.1], [1.99, 1.7, 33.44], [0.11, 8.03, 33.16], [4.7, 8.4, 32.57], [6.19, 2.05, 30.05], [3.4, 1.75, 30.71], [1.89, 7.84, 30.35]], "relaxed_positions_A": [[0.0, 8.51, 7.01], [0.0, 4.26, 7.01], [4.59, 2.13, 7.34], [2.76, 6.38, 7.34], [5.05, 6.38, 6.98], [2.3, 2.12, 6.97], [3.67, 8.51, 9.14], [3.67, 4.25, 9.14], [1.27, 2.13, 9.13], [6.08, 6.39, 9.13], [1.18, 6.38, 9.11], [6.16, 2.13, 9.1], [7.35, 8.51, 11.25], [0.0, 4.25, 11.25], [4.89, 2.13, 11.24], [2.45, 6.38, 11.24], [4.91, 6.38, 11.26], [2.44, 2.13, 11.26], [3.67, 0.0, 13.35], [3.67, 4.26, 13.35], [1.22, 2.13, 13.35], [6.12, 6.38, 13.35], [1.22, 6.38, 13.35], [6.12, 2.13, 13.35], [7.35, 0.0, 15.47], [7.35, 4.26, 15.47], [4.9, 2.13, 15.47], [2.45, 6.38, 15.47], [4.9, 6.38, 15.47], [2.45, 2.13, 15.47], [3.67, 0.0, 17.6], [3.67, 4.26, 17.6], [1.22, 2.13, 17.6], [6.12, 6.38, 17.6], [1.22, 6.38, 17.6], [6.12, 2.13, 17.6], [7.35, 0.0, 19.72], [7.35, 4.26, 19.72], [4.9, 2.13, 19.72], [2.45, 6.38, 19.72], [4.9, 6.38, 19.72], [2.45, 2.13, 19.72], [3.67, 0.0, 21.84], [3.67, 4.26, 21.84], [1.22, 2.13, 21.84], [6.12, 6.38, 21.84], [1.22, 6.38, 21.84], [6.12, 2.13, 21.84], [7.35, 8.52, 23.95], [0.01, 4.26, 23.96], [4.9, 2.15, 23.93], [2.44, 6.38, 23.97], [4.9, 6.37, 23.95], [2.46, 2.14, 23.91], [3.71, 8.51, 26.01], [3.65, 4.29, 26.1], [1.23, 2.13, 25.99], [6.1, 6.36, 26.09], [1.18, 6.39, 26.13], [6.16, 2.16, 26.01], [7.29, 8.54, 28.17], [0.02, 4.26, 28.33], [4.88, 2.15, 28.02], [2.51, 6.6, 28.15], [4.87, 6.35, 28.2], [2.49, 2.04, 27.98], [0.71, 5.98, 53.53], [7.26, 3.85, 51.91], [4.3, 3.85, 51.67], [6.73, 5.98, 50.01], [3.93, 5.98, 49.6], [1.81, 3.85, 49.26], [5.46, 3.85, 47.61], [0.2, 5.99, 47.22], [3.09, 5.98, 46.72], [0.94, 3.86, 45.36], [3.82, 3.84, 44.87], [5.91, 5.98, 44.47], [2.23, 5.98, 42.92], [0.15, 3.84, 42.52], [4.61, 3.86, 42.03], [6.76, 5.97, 40.67], [3.88, 5.99, 40.18], [1.79, 3.86, 39.78], [5.47, 3.85, 38.22], [0.2, 5.99, 37.83], [3.09, 5.98, 37.33], [0.94, 3.86, 35.98], [3.82, 3.84, 35.49], [5.9, 5.98, 35.05], [2.31, 6.0, 33.67], [0.1, 3.89, 33.14], [4.65, 3.62, 32.68], [6.77, 5.96, 31.27], [3.98, 5.98, 31.02], [1.86, 4.08, 30.71], [0.71, 1.72, 53.53], [7.26, 8.11, 51.91], [4.3, 8.11, 51.67], [6.73, 1.72, 50.01], [3.93, 1.72, 49.6], [1.81, 8.11, 49.26], [5.46, 8.11, 47.61], [0.2, 1.73, 47.22], [3.09, 1.72, 46.72], [0.94, 8.11, 45.36], [3.82, 8.1, 44.87], [5.91, 1.72, 44.47], [2.23, 1.72, 42.92], [0.15, 8.1, 42.52], [4.61, 8.11, 42.03], [6.76, 1.72, 40.67], [3.88, 1.73, 40.18], [1.79, 8.11, 39.78], [5.47, 8.11, 38.22], [0.2, 1.73, 37.83], [3.09, 1.72, 37.33], [0.94, 8.11, 35.98], [3.82, 8.1, 35.49], [5.91, 1.71, 35.14], [2.0, 1.66, 33.44], [0.12, 7.98, 33.15], [4.7, 8.35, 32.61], [6.19, 2.05, 30.07], [3.42, 1.72, 30.69], [1.85, 7.82, 30.39]], "largest_force_eV_per_A": 0.033}, "notes_on_the_results": {"warnings": ["In the slab of ThSe₂, the elements' potentials have shifted from the bulk's by amounts that differ by 0.26 eV, and their mean places its edges.", "In r²SCAN's narrower gaps the two crystals' bands overlap, so charge that passes between them may make the offsets too small.", "The joined cell has rearranged, moving an atom of Se in ThSe₂ by 1.4 Å, and another search could end elsewhere.", "Alone, the slab of ThSe₂ has rearranged, moving an atom of Se by 1.6 Å. Its bare levels are that slab's, and the work is measured against it."]}, "run_times": ["structure search with the learned potential PET-MAD and D3 (126 atoms): 166 s on 16 vCPUs (Intel Xeon).", "r²SCAN+rVV10 potentials and edges of a bulk crystal in our DFT code, 2 runs (6 to 12 atoms): 7 to 8 s each on 16 vCPUs (AMD EPYC).", "HSE06 band edges of a bulk crystal in our DFT code, 2 runs (6 to 12 atoms): 10 to 12 s each on 16 vCPUs (AMD EPYC).", "r²SCAN+rVV10 relaxation of a slab in our DFT code, 3 runs (60 to 126 atoms): 48 to 991 s each on 16 vCPUs (AMD EPYC, Intel Xeon).", "r²SCAN+rVV10 single point of a slab in our DFT code, 3 runs (60 to 126 atoms): 75 to 496 s each on 16 vCPUs (AMD EPYC, Intel Xeon)."]}